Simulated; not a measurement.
{"formula": "Ti3SiC", "space_group": "Pnma", "property": "plasma frequency and Fermi velocity", "method": {"name": "r²SCAN", "program": "The DFT code and BoltzTraP2 26.3.1", "known_error": "In our tests on 28 metals, its plasma frequencies missed the measured ones by 13% in the median and were mostly too high, most of all in the magnets Fe and FeSn, at 1.7 and 2.6 times the measured."}, "notes": ["BoltzTraP2 interpolated the bands from 370 irreducible k-points. The sums over the Fermi surface are at 300 K, without spin–orbit coupling. The plasma frequency is Drude's, unscreened. All electrons are taken to have one mean free path λ, which isn't calculated. Correlations that make electrons heavier are left out."], "structure": {"cell": {"a": 7.21, "b": 3.155, "c": 11.811}, "sites": [["Ti", "4c", 0.0236, 0.25, 0.1039], ["Ti", "4c", 0.1671, 0.25, 0.5016], ["Ti", "4c", 0.2955, 0.25, 0.7913], ["Si", "4c", 0.4186, 0.25, 0.1725], ["C", "4c", 0.1575, 0.25, 0.9457]], "relaxed_in": "r²SCAN", "starting_structure": "a guess, made by putting other elements into another crystal's structure, and relaxing or resizing it with learned potentials"}, "values": {"plasma_frequency_eV": 3.41, "rms_fermi_velocity_1e5_m_per_s": 3.32, "resistivity_times_mean_free_path_1e-16_ohm_m2": 14.7, "lowest_plasma_frequency_eV": 1.82, "highest_plasma_frequency_eV": 5.16, "resistivity_times_mean_free_path_along_best_axis_1e-16_ohm_m2": 6.73, "resistivity_times_mean_free_path_along_worst_axis_1e-16_ohm_m2": 39.6}, "ground_state": {"method": "r²SCAN", "program": "dft", "energy_above_hull_meV_per_atom": 0, "magnetic_order": "none"}, "notes_on_the_results": {"notes": ["The plasma frequency is 5.16 eV along b, 2.24 along a and 1.82 along c, with a root mean square of 3.41. On their own k-mesh, these sums have 0.54 states per eV and atom at the Fermi level.", "The resistivity times λ is 6.73 × 10⁻¹⁶ Ω m² along b, 33.2 along a and 39.6 along c, with a harmonic mean of 14.7."]}, "run_times": {"this_property": ["r²SCAN single point with band energies, 5 runs (20 atoms, 180 k-points): from 16 s (bands at 60 k-points) to 32 s (bands at 370 k-points) on 16 vCPUs (AMD EPYC), summing to 2.0 min.", "BoltzTraP2, band interpolation and Boltzmann transport, 3 runs (20 atoms, 14 bands): from 4 s (60 irreducible k-points) to 5 s (370 irreducible k-points) on 4 vCPUs (AMD EPYC), summing to 13 s.", "Together these used 33 vCPU-minutes."]}}